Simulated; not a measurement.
{"material": "C2/m Al₂O₃(100) on F-43m GaSb(110)", "family": "junctions of semiconductors and insulators", "design": {"substrate": "GaSb", "film": "Al2O3 C2/m", "fit": 1}, "method": "One abrupt interface between two stoichiometric slabs in vacuum, at 0 K, with the film strained to the substrate. Indices are on the axes of each space group's standard setting. Each crystal was relaxed beforehand in r²SCAN+rVV10 in VASP. The learned potential PET-MAD ranked its faces and endings, and with D3 chose the arrangement, and but for magnetic metals and some other magnets set the film's thinning and inner displacements and each slab's far face, which DFT holds as they are. r²SCAN+rVV10 in our DFT code (PAW, 480 eV, dipole correction) relaxed up to 6 Å on each side of the interface, and the same atoms of each slab alone, for up to three pairs of endings. The values are those of the pair with the highest work of separation less the cost of its two cuts, which is the potential's less what the bare slabs gain in DFT. Band edges are those of the unstrained bulk crystals in HSE06, plus any spin–orbit shift from r²SCAN in VASP, lined up by the atoms' potentials in each slab's middle, and followed to the interface along any field there.", "check_against_measurements": {"summary": "The valence offsets were compared with published measurements on 103 pairs, whatever face was measured, and the conduction offsets on 40, many of them derived from measured gaps. They were 0.91 and 0.93 eV off (root mean square). Half of the valence offsets were within 0.38 eV, but 19 missed by over 1 eV, and the worst by 3.9 eV. Sorted afterwards, those with a face that is said to be made neutral by a partly filled plane, or with a warning of a field, did no better than predicting no change, and those with a gap of over 6 eV were about 1.2 eV off. The work and the dipole are unchecked. About a fifth of the library was added after this comparison: most of its magnets, ordered alloys and semimetals, every crystal of over 24 atoms, and those with Pr, Nd or a noble gas.", "properties": {"valence offset": {"bar": "missed, with a mean error in a change of 0.92 eV, against a bar of 0.35 and 1.76 for predicting no change", "least_change_taken_as_resolved": "0.95 eV"}, "conduction offset": {"bar": "missed, with a mean error in a change of 0.70 eV, against a bar of 0.35 and 1.42 for predicting no change", "least_change_taken_as_resolved": "0.95 eV"}}}, "known_limit": "Our DFT code often warns that a k-mesh, which is shifted off Γ, lacks the crystal's symmetry. For 107 bulk crystals with that warning, the HSE06 gaps were within 0.1 eV of VASP's. Its effect on the slabs is untested.", "warnings": ["Nothing tests how far the two crystals would react in time, or whether this interface could be grown. Other faces, endings or oxygen contents can give very different values."], "substrate": {"formula": "GaSb", "space_group": "F-43m", "lattice_lengths_A": [6.11, 6.11, 6.11], "face": "(110)", "cells_in_the_ending": 1, "outer_planes_before_relaxing": "GaSb, GaSb at 2.2 Å", "on_the_relaxed_bare_face": "each element's outermost atom lies at a depth of 0.0 Å for Sb and 0.8 Å for Ga", "hse06_gap_eV": 0.61, "r2scan_rvv10_gap_without_spin_orbit_coupling_eV": 0.49, "spin_orbit_coupling_included": true, "bare_ionisation_energy_eV": 4.57, "bare_electron_affinity_eV": 3.95}, "film": {"formula": "Al2O3", "space_group": "C2/m", "lattice_lengths_A": [11.754, 2.903, 5.61], "face": "(100)", "cells_in_the_ending": 1, "outer_planes_before_relaxing": "AlO₂, Al at 0.9 Å, O₂ at 2.0 Å", "on_the_relaxed_bare_face": "each element's outermost atom lies at a depth of 0.0 Å for O and 0.3 Å for Al", "note": "The lattice lengths are the unstrained crystal's, and the bare levels the strained film's.", "hse06_gap_eV": 6.64, "r2scan_rvv10_gap_without_spin_orbit_coupling_eV": 5.57, "spin_orbit_coupling_included": false, "bare_ionisation_energy_eV": 7.98, "bare_electron_affinity_eV": 1.34}, "fit": "5 cells of Al₂O₃(100) on 3 of GaSb(110), with [011] along [001], in 79.2 Å² and 266 atoms; the film is strained by +1.0% and −3.7% in the plane and +1.6% along its normal", "values": {"valence_offset_eV": -3.42, "conduction_offset_eV": 2.6, "work_of_separation_J_per_m2": 0.23, "shortest_distance_across_A": 3.26, "interface_dipole_eV": -0.01, "alignment": "straddling (type I), with the lower conduction edge in GaSb and the higher valence edge in GaSb"}, "standard_errors": {}, "definitions": {"valence_offset_eV": "The film's valence edge less the substrate's.", "conduction_offset_eV": "The film's conduction edge less the substrate's.", "work_of_separation_J_per_m2": "The energy to part the interface into two relaxed slabs, with the film still strained.", "shortest_distance_across_A": "The shortest distance between an atom of the substrate and one of the film.", "interface_dipole_eV": "How far joining raises the film's levels against the substrate's, from where a common vacuum level puts them."}, "search": ["the learned potential PET-MAD, with D3's dispersion, relaxed 32 placings, and has a work of separation of 0.22 J/m² for this one", "GaSb ends, before relaxing and in one cell of its face, in GaSb, GaSb at 2.2 Å", "Al₂O₃ ends, before relaxing and in one cell of its face, in AlO₂, Al at 0.9 Å, O₂ at 2.0 Å"], "other_endings": [], "bonding": "shortest distance across 3.26 Å (O–Sb, the film's atom first); contacts within 1.17 times their covalent radii and 0.7 Å of both atoms' shortest: none", "structure": {"cell_A": [[0.0, 6.11, 0.0], [-12.961, 0.0, 0.0], [0.0, 0.0, 60.48]], "symbols": "Ga Sb Ga Sb Ga Sb Ga Sb Ga Sb Ga Sb Ga Sb Ga Sb Ga Sb Ga Sb Ga Sb Ga Sb Ga Sb Ga Sb Ga Sb Ga Sb Ga Sb Ga Sb Ga Sb Ga Sb Ga Sb Ga Sb Ga Sb Ga Sb Ga Sb Ga Sb Ga Sb Ga Sb Ga Sb Ga Sb Ga Sb Ga Sb Ga Sb O O Al Al O O Al Al O O O O Al Al O O Al Al O O O O Al Al O O Al Al O O O O Al Al O O Al Al O O O O Al Al O O Al Al O O O O Al Al O O Al Al O O O O Al Al O O Al Al O O O O Al Al O O Al Al O O O O Al Al O O Al Al O O O O Al Al O O Al Al O O O O Al Al O O Al Al O O O O Al Al O O Al Al O O O O Al Al O O Al Al O O O O Al Al O O Al Al O O O O Al Al O O Al Al O O O O Al Al O O Al Al O O O O Al Al O O Al Al O O O O Al Al O O Al Al O O O O Al Al O O Al Al O O O O Al Al O O Al Al O O", "substrate_atoms": 66, "positions_from_the_learned_potential_A": [[-4.33, 0.46, 7.7], [-6.49, 1.74, 6.92], [-6.48, 3.03, 9.26], [-4.32, 4.57, 9.39], [-8.64, 0.01, 11.53], [-6.48, 1.55, 11.49], [-6.48, 3.05, 13.67], [-8.64, 4.58, 13.67], [-8.64, 0.0, 15.83], [-6.48, 1.53, 15.83], [-6.48, 3.05, 17.99], [-8.64, 4.58, 17.99], [-8.64, 0.0, 20.15], [-6.48, 1.53, 20.15], [-6.48, 3.05, 22.32], [-8.64, 4.58, 22.32], [-8.64, 0.0, 24.47], [-6.48, 1.54, 24.48], [-6.49, 3.0, 26.72], [-8.64, 4.55, 26.61], [-8.65, 0.45, 28.31], [-6.48, 1.7, 29.03], [-0.01, 0.46, 7.7], [-2.17, 1.74, 6.92], [-2.16, 3.03, 9.26], [-12.96, 4.57, 9.39], [-4.32, 0.01, 11.53], [-2.16, 1.55, 11.49], [-2.16, 3.05, 13.67], [-4.32, 4.58, 13.67], [-4.32, 0.0, 15.83], [-2.16, 1.53, 15.83], [-2.16, 3.05, 17.99], [-4.32, 4.58, 17.99], [-4.32, 0.0, 20.15], [-2.16, 1.53, 20.15], [-2.16, 3.05, 22.32], [-4.32, 4.58, 22.32], [-4.31, 0.01, 24.47], [-2.16, 1.56, 24.51], [-2.16, 3.02, 26.77], [-4.32, 4.54, 26.6], [-4.33, 0.41, 28.3], [-2.16, 1.66, 29.07], [-8.65, 0.46, 7.7], [-10.81, 1.74, 6.92], [-10.8, 3.03, 9.26], [-8.64, 4.57, 9.39], [-12.96, 0.01, 11.53], [-10.8, 1.55, 11.49], [-10.8, 3.05, 13.67], [0.0, 4.58, 13.67], [0.0, 0.0, 15.83], [-10.8, 1.53, 15.83], [-10.8, 3.05, 17.99], [0.0, 4.58, 17.99], [0.0, 0.0, 20.15], [-10.8, 1.53, 20.15], [-10.8, 3.05, 22.32], [0.0, 4.58, 22.32], [-0.01, 0.01, 24.47], [-10.8, 1.54, 24.48], [-10.8, 3.0, 26.72], [-12.95, 4.55, 26.61], [-12.93, 0.42, 28.33], [-10.8, 1.75, 29.06], [-2.51, 1.8, 53.56], [-1.01, 4.52, 53.53], [-12.12, 5.0, 53.3], [-1.75, 3.15, 52.68], [-0.47, 2.52, 51.64], [-12.12, 5.03, 51.48], [-0.47, 5.61, 50.49], [-0.42, 2.61, 49.75], [-1.2, 4.26, 49.67], [-2.33, 2.03, 49.55], [-0.5, 2.47, 47.79], [-4.24, 1.45, 47.65], [-2.43, 1.89, 47.62], [-12.74, 3.77, 46.81], [-1.1, 4.34, 45.81], [-2.37, 2.01, 45.75], [-1.1, 1.36, 44.75], [-1.04, 4.46, 43.94], [-12.19, 4.9, 43.91], [-2.97, 3.88, 43.76], [-1.14, 4.32, 42.0], [-2.28, 2.08, 41.85], [-0.47, 2.52, 41.82], [-0.42, 5.62, 41.01], [-12.1, 4.97, 40.01], [-0.42, 2.64, 39.96], [-1.73, 3.21, 38.95], [-1.68, 0.21, 38.14], [-2.46, 1.87, 38.11], [-1.01, 4.51, 37.97], [-12.14, 4.94, 36.21], [-2.9, 3.93, 36.08], [-1.1, 4.37, 36.01], [-1.05, 1.37, 35.26], [-2.36, 1.95, 34.25], [-1.05, 4.45, 34.11], [-2.36, 5.04, 33.09], [-2.35, 1.98, 32.41], [-3.11, 3.68, 32.22], [-4.21, 1.5, 32.19], [-5.1, 3.02, 53.56], [-3.6, 5.74, 53.53], [-1.76, 0.11, 53.3], [-4.35, 4.37, 52.68], [-3.06, 3.75, 51.64], [-1.75, 0.14, 51.48], [-3.06, 0.72, 50.49], [-3.01, 3.83, 49.75], [-3.8, 5.49, 49.67], [-4.93, 3.25, 49.55], [-3.09, 3.69, 47.79], [-6.83, 2.67, 47.65], [-5.02, 3.11, 47.62], [-2.37, 4.99, 46.81], [-3.69, 5.56, 45.81], [-4.97, 3.23, 45.75], [-3.69, 2.58, 44.75], [-3.64, 5.69, 43.94], [-1.82, 0.02, 43.91], [-5.56, 5.1, 43.76], [-3.73, 5.54, 42.0], [-4.87, 3.3, 41.85], [-3.06, 3.74, 41.82], [-3.01, 0.74, 41.01], [-1.73, 0.08, 40.01], [-3.01, 3.86, 39.96], [-4.33, 4.43, 38.95], [-4.27, 1.43, 38.14], [-5.05, 3.09, 38.11], [-3.61, 5.73, 37.97], [-1.78, 0.06, 36.2], [-5.5, 5.16, 36.09], [-3.69, 5.59, 36.01], [-3.63, 2.59, 35.26], [-4.95, 3.17, 34.28], [-3.64, 5.67, 34.11], [-4.95, 0.15, 33.09], [-4.95, 3.2, 32.46], [-5.7, 4.9, 32.21], [-6.8, 2.73, 32.23], [-7.69, 4.25, 53.56], [-6.19, 0.85, 53.53], [-4.35, 1.33, 53.3], [-6.94, 5.59, 52.68], [-5.65, 4.97, 51.64], [-4.35, 1.36, 51.48], [-5.66, 1.94, 50.49], [-5.6, 5.05, 49.75], [-6.39, 0.6, 49.67], [-7.52, 4.48, 49.55], [-5.68, 4.91, 47.79], [-9.42, 3.89, 47.65], [-7.61, 4.33, 47.62], [-4.97, 0.1, 46.81], [-6.28, 0.68, 45.81], [-7.56, 4.45, 45.75], [-6.28, 3.8, 44.75], [-6.23, 0.8, 43.94], [-4.42, 1.24, 43.91], [-8.15, 0.22, 43.76], [-6.32, 0.66, 42.0], [-7.47, 4.52, 41.85], [-5.66, 4.96, 41.82], [-5.6, 1.96, 41.01], [-4.33, 1.31, 40.01], [-5.6, 5.08, 39.96], [-6.92, 5.65, 38.95], [-6.87, 2.65, 38.14], [-7.65, 4.31, 38.11], [-6.2, 0.85, 37.97], [-4.36, 1.28, 36.2], [-8.09, 0.27, 36.09], [-6.28, 0.7, 36.02], [-6.22, 3.81, 35.28], [-7.54, 4.4, 34.29], [-6.24, 0.78, 34.12], [-7.54, 1.38, 33.1], [-7.54, 4.42, 32.48], [-8.28, 0.02, 32.22], [-9.38, 3.95, 32.2], [-10.28, 5.47, 53.56], [-8.78, 2.08, 53.53], [-6.94, 2.55, 53.3], [-9.53, 0.71, 52.68], [-8.24, 0.08, 51.64], [-6.94, 2.58, 51.48], [-8.25, 3.16, 50.49], [-8.19, 0.17, 49.75], [-8.98, 1.82, 49.67], [-10.11, 5.7, 49.55], [-8.28, 0.02, 47.79], [-12.01, 5.11, 47.65], [-10.2, 5.55, 47.62], [-7.56, 1.33, 46.81], [-8.87, 1.9, 45.81], [-10.15, 5.67, 45.75], [-8.87, 5.02, 44.75], [-8.82, 2.02, 43.94], [-7.01, 2.46, 43.91], [-10.75, 1.44, 43.76], [-8.91, 1.88, 42.0], [-10.06, 5.74, 41.85], [-8.25, 0.07, 41.82], [-8.2, 3.18, 41.01], [-6.92, 2.53, 40.01], [-8.19, 0.2, 39.96], [-9.51, 0.77, 38.95], [-9.46, 3.87, 38.14], [-10.24, 5.53, 38.11], [-8.79, 2.07, 37.97], [-6.96, 2.5, 36.21], [-10.68, 1.49, 36.09], [-8.87, 1.92, 36.02], [-8.82, 5.04, 35.28], [-10.13, 5.61, 34.29], [-8.83, 2.01, 34.13], [-10.13, 2.61, 33.1], [-10.13, 5.64, 32.48], [-10.87, 1.23, 32.26], [-11.97, 5.17, 32.19], [-12.88, 0.58, 53.56], [-11.38, 3.3, 53.53], [-9.53, 3.77, 53.3], [-12.12, 1.93, 52.68], [-10.83, 1.3, 51.64], [-9.53, 3.81, 51.48], [-10.84, 4.39, 50.49], [-10.79, 1.39, 49.75], [-11.57, 3.04, 49.67], [-12.7, 0.81, 49.55], [-10.87, 1.25, 47.79], [-1.64, 0.22, 47.65], [-12.79, 0.66, 47.62], [-10.15, 2.55, 46.81], [-11.47, 3.12, 45.81], [-12.74, 0.79, 45.75], [-11.46, 0.14, 44.75], [-11.41, 3.24, 43.94], [-9.6, 3.68, 43.91], [-0.38, 2.66, 43.76], [-11.51, 3.1, 42.0], [-12.65, 0.85, 41.85], [-10.84, 1.29, 41.82], [-10.79, 4.4, 41.01], [-9.51, 3.75, 40.01], [-10.79, 1.42, 39.96], [-12.1, 1.99, 38.95], [-12.05, 5.09, 38.14], [-12.83, 0.65, 38.11], [-11.38, 3.29, 37.97], [-9.55, 3.72, 36.21], [-0.32, 2.71, 36.08], [-11.47, 3.14, 36.02], [-11.41, 0.15, 35.28], [-12.72, 0.72, 34.29], [-11.42, 3.24, 34.12], [-12.72, 3.82, 33.08], [-12.72, 0.75, 32.47], [-0.49, 2.45, 32.22], [-1.6, 0.27, 32.2]], "relaxed_positions_A": [[-4.33, 0.46, 7.7], [-6.49, 1.74, 6.92], [-6.48, 3.03, 9.26], [-4.32, 4.57, 9.39], [-8.64, 0.01, 11.53], [-6.48, 1.55, 11.49], [-6.48, 3.05, 13.67], [-8.64, 4.58, 13.67], [-8.64, 0.0, 15.83], [-6.48, 1.53, 15.83], [-6.48, 3.05, 17.99], [-8.64, 4.58, 17.99], [-8.64, 0.0, 20.15], [-6.48, 1.53, 20.15], [-6.48, 3.05, 22.32], [-8.64, 4.58, 22.32], [-8.64, 0.0, 24.46], [-6.48, 1.54, 24.48], [-6.49, 3.01, 26.7], [-8.64, 4.57, 26.63], [-8.65, 0.46, 28.32], [-6.47, 1.74, 29.04], [-0.01, 0.46, 7.7], [-2.17, 1.74, 6.92], [-2.16, 3.03, 9.26], [-12.96, 4.57, 9.39], [-4.32, 0.01, 11.53], [-2.16, 1.55, 11.49], [-2.16, 3.05, 13.67], [-4.32, 4.58, 13.67], [-4.32, 0.0, 15.83], [-2.16, 1.53, 15.83], [-2.16, 3.05, 17.99], [-4.32, 4.58, 17.99], [-4.32, 0.0, 20.15], [-2.16, 1.53, 20.15], [-2.16, 3.05, 22.32], [-4.32, 4.58, 22.32], [-4.31, 0.01, 24.46], [-2.16, 1.55, 24.51], [-2.16, 3.02, 26.74], [-4.33, 4.55, 26.61], [-4.34, 0.41, 28.31], [-2.17, 1.69, 29.06], [-8.65, 0.46, 7.7], [-10.81, 1.74, 6.92], [-10.8, 3.03, 9.26], [-8.64, 4.57, 9.39], [-12.96, 0.01, 11.53], [-10.8, 1.55, 11.49], [-10.8, 3.05, 13.67], [0.0, 4.58, 13.67], [0.0, 0.0, 15.83], [-10.8, 1.53, 15.83], [-10.8, 3.05, 17.99], [0.0, 4.58, 17.99], [0.0, 0.0, 20.15], [-10.8, 1.53, 20.15], [-10.8, 3.05, 22.32], [0.0, 4.58, 22.32], [-0.01, 0.01, 24.46], [-10.8, 1.54, 24.48], [-10.8, 3.01, 26.69], [-12.95, 4.56, 26.62], [-12.93, 0.43, 28.33], [-10.8, 1.79, 29.06], [-2.51, 1.8, 53.57], [-1.01, 4.52, 53.54], [-12.13, 4.99, 53.3], [-1.76, 3.15, 52.69], [-0.47, 2.52, 51.65], [-12.12, 5.03, 51.48], [-0.47, 5.61, 50.5], [-0.42, 2.61, 49.76], [-1.2, 4.26, 49.68], [-2.34, 2.03, 49.56], [-0.5, 2.47, 47.8], [-4.24, 1.44, 47.65], [-2.43, 1.88, 47.62], [-12.74, 3.77, 46.81], [-1.1, 4.34, 45.81], [-2.37, 2.01, 45.76], [-1.1, 1.36, 44.75], [-1.04, 4.46, 43.94], [-12.19, 4.9, 43.91], [-2.97, 3.88, 43.77], [-1.14, 4.32, 42.01], [-2.28, 2.07, 41.86], [-0.47, 2.51, 41.83], [-0.42, 5.62, 41.02], [-12.1, 4.97, 40.02], [-0.42, 2.64, 39.96], [-1.73, 3.21, 38.96], [-1.68, 0.2, 38.15], [-2.46, 1.87, 38.12], [-1.02, 4.51, 37.97], [-12.14, 4.94, 36.21], [-2.91, 3.93, 36.07], [-1.1, 4.37, 36.01], [-1.05, 1.37, 35.25], [-2.36, 1.95, 34.25], [-1.05, 4.45, 34.11], [-2.36, 5.04, 33.09], [-2.35, 1.98, 32.4], [-3.11, 3.69, 32.23], [-4.21, 1.5, 32.19], [-5.1, 3.02, 53.57], [-3.6, 5.74, 53.54], [-1.76, 0.11, 53.3], [-4.35, 4.37, 52.69], [-3.06, 3.74, 51.65], [-1.75, 0.14, 51.48], [-3.07, 0.72, 50.5], [-3.01, 3.83, 49.76], [-3.8, 5.48, 49.68], [-4.93, 3.25, 49.56], [-3.09, 3.69, 47.8], [-6.83, 2.67, 47.65], [-5.02, 3.11, 47.62], [-2.38, 4.99, 46.81], [-3.69, 5.56, 45.81], [-4.97, 3.23, 45.76], [-3.69, 2.58, 44.75], [-3.64, 5.68, 43.94], [-1.82, 0.01, 43.91], [-5.56, 5.1, 43.77], [-3.73, 5.54, 42.01], [-4.88, 3.3, 41.86], [-3.06, 3.74, 41.83], [-3.01, 0.73, 41.02], [-1.74, 0.08, 40.02], [-3.01, 3.86, 39.96], [-4.33, 4.43, 38.96], [-4.27, 1.43, 38.15], [-5.05, 3.09, 38.12], [-3.61, 5.73, 37.97], [-1.78, 0.06, 36.2], [-5.5, 5.15, 36.08], [-3.69, 5.59, 36.01], [-3.63, 2.59, 35.25], [-4.95, 3.17, 34.27], [-3.65, 5.67, 34.11], [-4.95, 0.16, 33.08], [-4.95, 3.2, 32.45], [-5.69, 4.9, 32.21], [-6.8, 2.73, 32.24], [-7.69, 4.24, 53.57], [-6.19, 0.85, 53.54], [-4.35, 1.33, 53.3], [-6.94, 5.59, 52.69], [-5.65, 4.97, 51.65], [-4.35, 1.36, 51.48], [-5.66, 1.94, 50.5], [-5.6, 5.05, 49.76], [-6.39, 0.6, 49.68], [-7.52, 4.47, 49.56], [-5.68, 4.91, 47.8], [-9.42, 3.89, 47.65], [-7.61, 4.33, 47.62], [-4.97, 0.1, 46.81], [-6.28, 0.67, 45.81], [-7.56, 4.45, 45.76], [-6.28, 3.8, 44.75], [-6.23, 0.8, 43.94], [-4.42, 1.24, 43.91], [-8.15, 0.21, 43.77], [-6.32, 0.65, 42.01], [-7.47, 4.52, 41.86], [-5.66, 4.96, 41.83], [-5.6, 1.96, 41.02], [-4.33, 1.3, 40.02], [-5.6, 5.08, 39.96], [-6.92, 5.65, 38.96], [-6.87, 2.65, 38.15], [-7.65, 4.31, 38.12], [-6.2, 0.84, 37.97], [-4.36, 1.28, 36.2], [-8.09, 0.27, 36.08], [-6.28, 0.7, 36.01], [-6.23, 3.81, 35.26], [-7.54, 4.4, 34.28], [-6.24, 0.78, 34.12], [-7.54, 1.38, 33.1], [-7.54, 4.42, 32.46], [-8.28, 0.02, 32.22], [-9.38, 3.95, 32.21], [-10.28, 5.47, 53.57], [-8.78, 2.07, 53.54], [-6.94, 2.55, 53.3], [-9.53, 0.7, 52.69], [-8.24, 0.08, 51.65], [-6.94, 2.58, 51.48], [-8.25, 3.16, 50.5], [-8.2, 0.16, 49.76], [-8.98, 1.82, 49.68], [-10.11, 5.7, 49.56], [-8.28, 0.02, 47.8], [-12.01, 5.11, 47.65], [-10.2, 5.55, 47.62], [-7.56, 1.32, 46.81], [-8.87, 1.9, 45.81], [-10.15, 5.67, 45.76], [-8.87, 5.02, 44.75], [-8.82, 2.02, 43.94], [-7.01, 2.46, 43.91], [-10.75, 1.44, 43.77], [-8.91, 1.88, 42.01], [-10.06, 5.74, 41.86], [-8.25, 0.07, 41.83], [-8.2, 3.18, 41.02], [-6.92, 2.53, 40.02], [-8.2, 0.19, 39.96], [-9.51, 0.76, 38.96], [-9.46, 3.87, 38.15], [-10.24, 5.53, 38.12], [-8.79, 2.07, 37.97], [-6.96, 2.5, 36.21], [-10.68, 1.49, 36.08], [-8.87, 1.92, 36.02], [-8.82, 5.03, 35.28], [-10.13, 5.61, 34.29], [-8.83, 2.01, 34.13], [-10.13, 2.61, 33.1], [-10.13, 5.64, 32.47], [-10.87, 1.23, 32.27], [-11.97, 5.17, 32.19], [-12.88, 0.58, 53.57], [-11.38, 3.3, 53.54], [-9.53, 3.77, 53.3], [-12.12, 1.93, 52.69], [-10.83, 1.3, 51.65], [-9.53, 3.8, 51.48], [-10.84, 4.38, 50.5], [-10.79, 1.39, 49.76], [-11.57, 3.04, 49.68], [-12.7, 0.81, 49.56], [-10.87, 1.24, 47.8], [-1.65, 0.22, 47.65], [-12.8, 0.66, 47.62], [-10.15, 2.55, 46.81], [-11.47, 3.12, 45.81], [-12.74, 0.78, 45.76], [-11.46, 0.13, 44.75], [-11.41, 3.24, 43.94], [-9.6, 3.68, 43.91], [-0.38, 2.66, 43.77], [-11.51, 3.1, 42.01], [-12.65, 0.85, 41.86], [-10.84, 1.29, 41.83], [-10.79, 4.4, 41.02], [-9.51, 3.75, 40.02], [-10.79, 1.42, 39.96], [-12.1, 1.99, 38.96], [-12.05, 5.09, 38.15], [-12.83, 0.64, 38.12], [-11.38, 3.29, 37.97], [-9.55, 3.72, 36.21], [-0.32, 2.71, 36.07], [-11.47, 3.14, 36.01], [-11.41, 0.14, 35.27], [-12.72, 0.72, 34.28], [-11.42, 3.24, 34.12], [-12.72, 3.82, 33.08], [-12.72, 0.75, 32.47], [-0.49, 2.45, 32.23], [-1.6, 0.27, 32.2]], "largest_force_eV_per_A": 0.037}, "run_times": ["structure search with the learned potential PET-MAD and D3 (266 atoms): 724 s on 16 vCPUs (AMD EPYC).", "r²SCAN+rVV10 potentials and edges of a bulk crystal in our DFT code, 2 runs (2 to 10 atoms): 4 to 5 s each on 16 vCPUs (AMD EPYC, Intel Xeon).", "HSE06 band edges of a bulk crystal in our DFT code, 2 runs (2 to 10 atoms): 8 to 27 s each on 16 vCPUs (AMD EPYC, Intel Xeon).", "r²SCAN+rVV10 relaxation of a slab in our DFT code, 3 runs (66 to 266 atoms): 62 to 1,362 s each on 16 vCPUs (AMD EPYC).", "r²SCAN+rVV10 single point of a slab in our DFT code, 3 runs (66 to 266 atoms): 57 to 353 s each on 16 vCPUs (AMD EPYC, Intel Xeon)."]}